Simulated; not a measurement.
{"subject": "a clean grain boundary", "material": "Au", "boundary": "Σ11 (77-1)/(-5-57)[1-10] asymmetric tilt boundary", "method": "A search for its forms on interatomic potentials, to be followed by DFT.", "no_result": "No candidate's relaxation in r²SCAN gave a result. Its grains distorted to their middles, or turned.", "run_times": ["search for the boundary's low forms, on the learned potential NEP89 (in LAMMPS) and the learned potential PET-MAD, 2 runs: 368 to 537 s each on 16 vCPUs (AMD EPYC).", "r²SCAN relaxation of the bulk, in the DFT code (1 atoms): 11 s on 16 vCPUs (AMD EPYC).", "r²SCAN relaxation of one form of the boundary, with single points of it and of the perfect crystal, in the DFT code, 5 runs (62 to 64 atoms): 264 to 543 s each on 16 vCPUs (AMD EPYC, AMD EPYC 9755, Intel Xeon, Intel Xeon 6975P-C)."]}